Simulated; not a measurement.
{"reaction": "WOCl4 + SiH2Cl2 → WO(SiHCl2)Cl3 + HCl", "what": "Silylation in the gas: the SiHCl2 of SiH2Cl2 takes the place of Cl on W, and that leaves with its H.", "about": "One reaction of two uncharged molecules in the gas. The first is a precursor for atomic layer or chemical vapour deposition, a fragment of one or the product of its earlier exchanges, and the other a co-reactant, etchant, by-product or radical that it may meet. Such reactions run where doses overlap, and are only analogues of those on a surface. The reaction was listed by rule, so the same pair may react faster in another way, and its molecules may never have been made. Each is taken as a monomer, though some, such as BH3 and many of Al's, dimerise. Formulas show which atoms are joined, and no multiple bonds.", "method": {"program": "PySCF 2.15.1, in Gaussian basis sets with density fitting. Elements beyond Kr have scalar-relativistic core potentials, and lighter ones no relativity.", "search": "The learned potential OrbMol-v2 searched each molecule's shapes, conformers and spins. It sought the path from random guesses with the bonds half made, and by drawing the free molecules together, and followed each saddle down on both sides. Isomers of one complex are taken to interconvert freely.", "structures": "The lowest few forms of each molecule and the lowest path's saddles were relaxed in ωB97X-D3(BJ), in def2-TZVP with def2-SVP on C and H. So were that path's intermediates, and the reactants' complex and the deepest one where the potential binds them by over 34 kJ/mol, in one whole spin. That functional also gave the harmonic vibrations (by finite differences), the dipoles, the Mayer bond orders and the Hirshfeld charges, whose free atoms are spherical, spin-restricted Hartree–Fock ones. A structure that is marked as repeated is ωB97X-V's instead, as are its vibrations.", "energies": "Single points on those structures in def2-TZVPD, with no counterpoise correction. ωB97M-V is the main method, and each molecule has the spin that is lowest in it. Open shells are unrestricted, and so is a singlet saddle, pair's complex or molecule with a partly filled d shell, where ωB97X-D3(BJ) finds that lower. Those states were tested for stability only in that functional, from which the others start. The d⁰ molecules of Cr, Ru and Os were tested too, unless a doubt says otherwise, but are taken as open shells only where all four functionals prefer that by 8 kJ/mol or more, since exact exchange favours it. Other singlet molecules are restricted and untested. r²SCAN has no exact exchange, and usually puts barriers too low. Spin–orbit coupling is left out, but for the levels of free O, OH and halogen atoms, which are from separate first-order PBE0 runs in our DFT code.", "CCSD(T)": "On restricted Hartree–Fock orbitals with a frozen core, in def2-TZVPP, plus MP2's change on going to def2-QZVPP. It isn't extrapolated to a complete basis. Transition metals' outer s and p shells, and the d shells of Ga to Br and In to I, are correlated in these valence bases with no counterpoise correction, which overbinds their saddles and complexes (by up to 26 kJ/mol, or 39%, in a few tests in MP2).", "thermal_terms": "Ideal gases at 1 bar, of rigid rotors with unscaled harmonic vibrations, each in one conformer. The entropy of modes under about 100 cm⁻¹ is damped by Grimme's formula. All the methods share these terms.", "rates": "Transition-state theory from the free reactants over each saddle, with Eckart's tunnelling. That is in series with their meeting, as hard spheres 5 Å across, and with the products' parting, by detailed balance with such a meeting (or for a single product, with its falling apart at kT/h). They're forward rates, in the limit of high pressure, with any complex in a steady state. An error of 10 kJ/mol changes one eightfold at 300 °C. The shared entropies' error can be tenfold too, and isn't in the spread."}, "known_errors": ["Against measurements on small molecules, ωB97M-V missed three of our five marks. Its reaction enthalpies are off by 7 kJ/mol on average (8%) in 27 cases with no transition metal, which passed, and by 20 (24%) in 14 with one, which missed. Its 16 rates of abstraction are off threefold on average, which passed. Its 12 other rates are off twentyfold, and their changes between like cases by 106%, which missed. The worst are its only two of transition metals: Ti(NMe2)4 with NH3 is ten million times too slow, for no known reason, and Fe(CO)4 with H2, which changes spin, 20,000 times too fast. Its 20 activation energies are off by 7 kJ/mol (42%), which missed. In that order CCSD(T), which lacks that Ti case, is off by 6%, 16%, elevenfold, eightfold and 21%. Four more cases have no calculated rate. Nearly all the rates are of silanes and germanes, and none is of Mo, W, Ru, Rh or Ir, nor of an exchange between centres, a silylation, an addition to an oxo or a transfer of O.", "In 47 random cases with a rate, most of them small, a separate search from other random starts gave one over ten times higher in 1 (2%), by 300,000 times, and over ten times lower in 2.", "DFT refines only the potential's lowest saddle for a stage, unless that fails. "], "molecules": {"WOCl4": {"spin": "singlet", "reacting_bonds": ["W–Cl 2.28 Å, order 1.10"], "charges_e": ["W +0.69"], "dipole_D": 0.46, "symmetry_number": 4}, "SiH2Cl2": {"spin": "singlet", "reacting_bonds": ["H–Si 1.47 Å, order 0.94"], "dipole_D": 1.23, "symmetry_number": 2}, "WO(SiHCl2)Cl3": {"spin": "singlet", "reacting_bonds": ["W–Si 2.56 Å, order 0.83"], "charges_e": ["W +0.57"], "dipole_D": 0.49, "symmetry_number": 1}, "HCl": {"spin": "singlet", "reacting_bonds": ["H–Cl 1.28 Å, order 0.99"], "dipole_D": 1.26, "symmetry_number": 1}}, "reaction_enthalpy_at_298_K_kJ_mol": {"ωB97M-V": 57.3, "PW6B95-D3(BJ)": 60.9, "PBE0-D3(BJ)": 57.3, "r²SCAN-D4": 76.5, "CCSD(T)": 62.6, "range": "19.2 kJ/mol, 31% of their mean size", "signs": "agree"}, "of_which_zero_point_kJ_mol": -5.0, "reaction_entropy_at_298_K_J_mol_K": -8.6, "ωB97M-V_reaction_free_energy_at_1_bar_kJ_mol": {"100 °C": 61.1, "200 °C": 62.7, "300 °C": 64.3, "400 °C": 65.9}, "paths": [{"whole_spin": "singlet", "tries": 192, "path": "The lowest found. A lower one may exist.", "stages": [{"repeated": "So it was repeated in ωB97X-V, which gave any structure and vibrations here. ", "saddle_between": "the reactants' complex and the products' complex, by descents in DFT", "imaginary_mode_cm-1": "967i", "enthalpy_over_the_free_reactants_at_298_K_kJ_mol": {"ωB97M-V": 145.9, "PW6B95-D3(BJ)": 134.2, "PBE0-D3(BJ)": 123.7, "r²SCAN-D4": 129.6, "CCSD(T)": 140.1, "range": "22.2 kJ/mol, 16% of their mean size", "signs": "agree"}, "of_which_zero_point_kJ_mol": -5.7, "entropy_at_298_K_J_mol_K": -159.0, "parting": ["W–Cl 2.66 Å, order 0.51", "H–Si 1.83 Å, order 0.31"], "forming": ["W–Si 2.87 Å, order 0.49", "H–Cl 1.61 Å, order 0.39"], "other_bonds_between_the_two": ["W–H 1.99 Å, order 0.20"], "charge_on_the_first_reactants_atoms_e": -0.06, "structure_Å": "W 0.00 0.00 0.00; Cl 1.11 -2.28 -0.83; Cl 2.06 0.33 0.96; Cl -1.47 -0.44 -1.69; Cl -0.95 -1.17 1.67; O -0.50 1.58 0.22; Cl 3.63 0.19 -2.19; Si 1.70 0.82 -2.16; H 1.21 -0.76 -1.39; H 1.64 2.23 -1.75; Cl 0.89 0.61 -4.01"}]}], "rates": {"°C": [100, 200, 300, 400], "log10_rate_constant_cm3_per_molecule_and_s": {"ωB97M-V": [-35.0, -30.6, -27.8, -25.7], "PW6B95-D3(BJ)": [-33.3, -29.4, -26.7, -24.8], "PBE0-D3(BJ)": [-31.9, -28.2, -25.8, -24.0], "r²SCAN-D4": [-32.7, -28.8, -26.3, -24.5], "CCSD(T)": [-34.2, -30.0, -27.3, -25.3], "range": [3.1, 2.4, 2.0, 1.7]}, "ωB97M-V_log10_chance_per_collision": [-25.4, -21.1, -18.3, -16.3], "ωB97M-V_limited_at_300_°C_by": "a saddle", "ωB97M-V_tunnelling_factor_at_the_highest_saddle": [1.9, 1.5, 1.3, 1.2]}, "run_times": ["search over shapes, conformers and spins, with the learned potential OrbMol-v2, 4 runs (2 to 9 atoms): 10 to 37 s each on 4 vCPUs (AMD EPYC, Intel Xeon).", "ωB97X-D3(BJ) relaxations and vibrations, and single points in four functionals, in PySCF (6 atoms): 356 s on 8 vCPUs (AMD EPYC).", "ωB97X-D3(BJ) relaxations and vibrations, and single points in four functionals, in PySCF, 2 runs (2 to 5 atoms): 8 to 66 s each on 4 vCPUs (AMD EPYC).", "ωB97X-D3(BJ) relaxations and vibrations, and single points in four functionals, in PySCF (9 atoms): 972 s on 16 vCPUs (Intel Xeon).", "search for a reaction's path, with the learned potential OrbMol-v2, 2 runs (11 atoms): 303 to 464 s each on 16 vCPUs (AMD EPYC).", "ωB97X-D3(BJ) saddle search and vibrations, and single points in four functionals, in PySCF (11 atoms): 4,806 s on 16 vCPUs (AMD EPYC).", "ωB97X-V saddle search and vibrations, and single points in four functionals, in PySCF (11 atoms): 3,138 s on 32 vCPUs (AMD EPYC).", "CCSD(T) in a triple-zeta basis, and MP2 in that and a quadruple-zeta one, in PySCF (11 atoms): 3,286 s on 32 vCPUs (AMD EPYC).", "CCSD(T) in a triple-zeta basis, and MP2 in that and a quadruple-zeta one, in PySCF (6 atoms): 892 s on 8 vCPUs (AMD EPYC).", "CCSD(T) in a triple-zeta basis, and MP2 in that and a quadruple-zeta one, in PySCF, 2 runs (2 to 5 atoms): 4 to 63 s each on 4 vCPUs (AMD EPYC).", "CCSD(T) in a triple-zeta basis, and MP2 in that and a quadruple-zeta one, in PySCF (9 atoms): 2,270 s on 16 vCPUs (Intel Xeon)."]}